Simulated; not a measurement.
{"formula": "Ti6TaIr5", "space_group": "Immm", "property": "orbital make-up of the electronic states", "method": {"name": "r²SCAN, with Löwdin's projections of the states", "program": "our DFT code", "known_error": "In our tests on 61 crystals, our DFT code and VASP agreed within 0.05 eV on a centre and 1 point on a share nine times in ten, but another choice of orbitals often changes a share by 10 to 60% of itself, and typically moves a centre by 0.1 eV, or by 0.3 for an early metal's d and 0.7 for a metal's p."}, "notes": ["Our DFT code projects the states on free atoms' orbitals, made orthogonal by Löwdin's method, and our own script averages over energy, so counts and shares are approximate.", "A shell's centre is the mean energy of the middle 80% of its filled states, over all its element's atoms, and its marks are the means around their 10% and 90% points. Its count includes its share of the bonds, so a formally empty shell has one too.", "Energies are from the Fermi level, and states are counted down to −12 eV, or −17 for Ti 3d and Ta 5d. A shell may have gaps between its marks, so its centre is a mean and needn't be a level. Weight in a distant band can pull a mark far out, and the centre too.", "Densities of states are of both spins, and are converged to about 5%, except beside narrow peaks and in dips. Those at the Fermi level are averaged over about 0.1 eV, so beside a steep edge they take in its tail.", "The rest of the states lies in shells that aren't named, such as most elements' outer s, or in no orbital, as between the atoms. Most metals' empty p shells aren't projected on, so their neighbours' counts and shares take in part of that weight.", "These states are calculated without spin–orbit coupling, which would split Ir 5d and Ta 5d."], "values": {"filled_shells": {"Ti 3d": {"electrons_per_atom": 2.8, "centre_eV": -2.85, "lower_mark_eV": -5.4, "upper_mark_eV": -0.7}, "Ta 5d": {"electrons_per_atom": 4.4, "centre_eV": -1.97, "lower_mark_eV": -4.8, "upper_mark_eV": -0.6}, "Ir 5d": {"electrons_per_atom": 8.0, "centre_eV": -3.89, "lower_mark_eV": -5.4, "upper_mark_eV": -2.1}}, "states_at_the_fermi_level_per_eV_per_atom": 0.45, "mean_states_per_eV_per_atom_in_ranges_from_the_fermi_level": {"−1.5 to 0 eV": 0.61, "−0.3 to 0 eV": 0.39, "0 to 0.3 eV": 0.7, "0 to 1.5 eV": 1.47}, "shares_at_the_fermi_level_percent": {"Ti 3d": 55, "Ir 5d": 25, "Ta 5d": 6, "the rest": 14}, "states_at_the_fermi_level_per_eV_per_atom_of_its_element": {"Ti 3d": 0.5, "Ta 5d": 0.32, "Ir 5d": 0.27}}, "structure": {"cell": {"a": 4.317, "b": 6.471, "c": 12.962}, "sites": [["Ti", "4g", 0, 0.2488, 0], ["Ti", "8l", 0, 0.2516, 0.3326], ["Ta", "2b", 0, 0.5, 0.5], ["Ir", "2c", 0.5, 0.5, 0], ["Ir", "4i", 0, 0, 0.172], ["Ir", "4j", 0.5, 0, 0.3358]], "relaxed_in": "r²SCAN", "starting_structure": "a guess, made by putting other elements into a known structure and scaling its cell"}, "ground_state": {"method": "r²SCAN", "program": "our DFT code", "energy_above_hull_meV_per_atom": 19, "magnetic_order": "none"}, "notes_on_the_results": {"notes": ["Within 1.5 eV of the Fermi level the density of states, per eV and atom and averaged over about 0.1 eV, is highest (1.87) at +1.35 eV. Within 1.5 eV of the Fermi level it is lowest (0.37) at −0.25 eV."]}, "run_times": {"this_property": ["Our DFT code, r²SCAN single point with density of states (12 atoms, 9×9×9 k-mesh, 16×16×16 k-mesh for the density of states): 1.7 min on 16 vCPUs (Intel Xeon)."]}}